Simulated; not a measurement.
{"material": "P-3m1 BaMg₂Bi₂(0001) on F-43m AlAs(110)", "family": "junctions of semiconductors and insulators", "design": {"substrate": "AlAs", "film": "BaMg2Bi2", "fit": 1}, "method": "One abrupt interface between two stoichiometric slabs in vacuum, at 0 K, with the film strained to the substrate. Indices are on the axes of each space group's standard setting. Each crystal was relaxed beforehand in r²SCAN+rVV10 in VASP. The learned potential PET-MAD ranked its faces and endings, and with D3 chose the arrangement, and but for magnetic metals and some other magnets set the film's thinning and inner displacements and each slab's far face, which DFT holds as they are. r²SCAN+rVV10 in our DFT code (PAW, 480 eV, dipole correction) relaxed up to 6 Å on each side of the interface, and the same atoms of each slab alone, for up to three pairs of endings. The values are those of the pair with the highest work of separation less the cost of its two cuts, which is the potential's less what the bare slabs gain in DFT. Band edges are those of the unstrained bulk crystals in HSE06, plus any spin–orbit shift, lined up by the atoms' potentials in each slab's middle, and followed to the interface along any field there. The spin–orbit shifts of BaMg₂Bi₂ are HSE06's own, on that build. They're how far the whole zone's edges move, against the mean potential, when the coupling is turned on. The spin–orbit shifts of AlAs are from r²SCAN in VASP.", "check_against_measurements": {"summary": "The valence offsets were compared with published measurements on 103 pairs, whatever face was measured, and the conduction offsets on 40, many of them derived from measured gaps. They were 0.91 and 0.93 eV off (root mean square). Half of the valence offsets were within 0.38 eV, but 19 missed by over 1 eV, and the worst by 3.9 eV. Sorted afterwards, those with a face that is said to be made neutral by a partly filled plane, or with a warning of a field, did no better than predicting no change, and those with a gap of over 6 eV were about 1.2 eV off. The work and the dipole are unchecked. About a fifth of the library was added after this comparison: most of its magnets, ordered alloys and semimetals, every crystal of over 24 atoms, and those with Pr, Nd or a noble gas.", "properties": {"valence offset": {"bar": "missed, with a mean error in a change of 0.92 eV, against a bar of 0.35 and 1.76 for predicting no change", "least_change_taken_as_resolved": "0.95 eV"}, "conduction offset": {"bar": "missed, with a mean error in a change of 0.70 eV, against a bar of 0.35 and 1.42 for predicting no change", "least_change_taken_as_resolved": "0.95 eV"}}}, "known_limit": "Our DFT code often warns that a k-mesh, which is shifted off Γ, lacks the crystal's symmetry. For 107 bulk crystals with that warning, the HSE06 gaps were within 0.1 eV of VASP's. Its effect on the slabs is untested.", "warnings": ["Nothing tests how far the two crystals would react in time, or whether this interface could be grown. Other faces, endings or oxygen contents can give very different values."], "caution": "Some of these results are doubtful; see the notes after them.", "substrate": {"formula": "AlAs", "space_group": "F-43m", "lattice_lengths_A": [5.667, 5.667, 5.667], "face": "(110)", "cells_in_the_ending": 1, "outer_planes_before_relaxing": "AlAs, AlAs at 2.0 Å", "on_the_relaxed_bare_face": "each element's outermost atom lies at a depth of 0.0 Å for As and 0.7 Å for Al", "hse06_gap_eV": 1.98, "r2scan_rvv10_gap_without_spin_orbit_coupling_eV": 1.76, "spin_orbit_coupling_included": true, "bare_ionisation_energy_eV": 5.76, "bare_electron_affinity_eV": 3.78}, "film": {"formula": "BaMg2Bi2", "space_group": "P-3m1", "lattice_lengths_A": [4.86, 4.86, 8.248], "face": "(0001)", "cells_in_the_ending": 1, "outer_planes_before_relaxing": "Mg, Bi at 0.9 Å", "on_the_relaxed_bare_face": "each element's outermost atom lies at a depth of 0.0 Å for Mg, 0.6 Å for Bi and 3.0 Å for Ba", "note": "The lattice lengths are the unstrained crystal's, and the bare levels the strained film's.", "hse06_gap_eV": 0.49, "r2scan_rvv10_gap_without_spin_orbit_coupling_eV": 1.05, "spin_orbit_coupling_included": true, "bare_ionisation_energy_eV": 3.28, "bare_electron_affinity_eV": 2.79}, "fit": "7 cells of BaMg₂Bi₂(0001) on 6 of AlAs(110), with [1-100] along [1-10], in 136.3 Å² and 213 atoms; the film is strained by −0.1% and −4.8% in the plane and +1.9% along its normal", "values": {"valence_offset_eV": 1.38, "conduction_offset_eV": -0.11, "work_of_separation_J_per_m2": 0.77, "shortest_distance_across_A": 2.54, "interface_dipole_eV": -1.1, "alignment": "between types I and II, as the two conduction edges are nearly level"}, "standard_errors": {}, "definitions": {"valence_offset_eV": "The film's valence edge less the substrate's.", "conduction_offset_eV": "The film's conduction edge less the substrate's.", "work_of_separation_J_per_m2": "The energy to part the interface into two relaxed slabs, with the film still strained.", "shortest_distance_across_A": "The shortest distance between an atom of the substrate and one of the film.", "interface_dipole_eV": "How far joining raises the film's levels against the substrate's, from where a common vacuum level puts them."}, "search": ["the learned potential PET-MAD, with D3's dispersion, relaxed 32 placings, and has a work of separation of 0.79 J/m² for this one", "AlAs ends, before relaxing and in one cell of its face, in AlAs, AlAs at 2.0 Å", "BaMg₂Bi₂ ends, before relaxing and in one cell of its face, in Mg, Bi at 0.9 Å"], "other_endings": [], "bonding": "shortest distance across 2.54 Å (Mg–As, the film's atom first); contacts within 1.17 times their covalent radii and 0.7 Å of both atoms' shortest: Mg–As 4.4 per nm² at 2.54–2.79 Å, Bi–Al 2.9 per nm² at 2.84–3.00 Å", "structure": {"cell_A": [[-8.015, 0.0, 0.0], [-4.007, -17.002, 0.0], [0.0, 0.0, 56.0]], "symbols": "Al As Al As Al As Al As Al As Al As Al As Al As Al As Al As Al As Al As Al As Al As Al As Al As Al As Al As Al As Al As Al As Al As Al As Al As Al As Al As Al As Al As Al As Al As Al As Al As Al As Al As Al As Al As Al As Al As Al As Al As Al As Al As Al As Al As Al As Al As Al As Al As Al As Al As Al As Al As Al As Al As Mg Bi Ba Bi Mg Mg Bi Ba Bi Mg Mg Bi Ba Bi Mg Mg Bi Ba Bi Mg Mg Bi Ba Bi Mg Mg Bi Ba Bi Mg Mg Bi Ba Bi Mg Mg Bi Ba Bi Mg Mg Bi Ba Bi Mg Mg Bi Ba Bi Mg Mg Bi Ba Bi Mg Mg Bi Ba Bi Mg Mg Bi Ba Bi Mg Mg Bi Ba Bi Mg Mg Bi Ba Bi Mg Mg Bi Ba Bi Mg Mg Bi Ba Bi Mg Mg Bi Ba Bi Mg Mg Bi Ba Bi Mg Mg Bi Ba Bi Mg Mg Bi Ba Bi Mg", "substrate_atoms": 108, "positions_from_the_learned_potential_A": [[-8.02, -11.76, 7.92], [-6.01, -7.25, 7.24], [-6.01, -8.49, 9.36], [-8.02, -9.91, 9.47], [-8.01, -11.35, 11.47], [-6.01, -7.11, 11.44], [-6.01, -8.5, 13.46], [-8.01, -9.92, 13.46], [-8.01, -11.33, 15.46], [-6.01, -7.08, 15.46], [-6.01, -8.5, 17.47], [-8.01, -9.92, 17.47], [-8.02, -11.3, 19.5], [-6.03, -7.06, 19.45], [-6.04, -8.5, 21.43], [-8.04, -9.9, 21.55], [-8.06, -11.43, 23.5], [-5.99, -7.13, 23.4], [-8.02, -6.1, 7.92], [-6.01, -1.59, 7.24], [-6.01, -2.82, 9.36], [-8.02, -4.24, 9.47], [-8.01, -5.68, 11.47], [-6.01, -1.44, 11.44], [-6.01, -2.83, 13.46], [-8.01, -4.25, 13.46], [-8.01, -5.67, 15.46], [-6.01, -1.42, 15.46], [-6.01, -2.83, 17.47], [-8.01, -4.25, 17.47], [-8.03, -5.63, 19.51], [-6.01, -1.43, 19.47], [-6.01, -2.91, 21.43], [-8.05, -4.27, 21.62], [-8.08, -5.94, 23.54], [-5.96, -1.46, 23.37], [-4.01, -11.76, 7.92], [-2.01, -7.25, 7.24], [-2.0, -8.49, 9.36], [-4.01, -9.91, 9.47], [-4.01, -11.35, 11.47], [-2.0, -7.11, 11.44], [-2.0, -8.5, 13.46], [-4.01, -9.92, 13.46], [-4.01, -11.33, 15.46], [-2.0, -7.08, 15.46], [-10.02, -8.5, 17.47], [-4.01, -9.92, 17.47], [-4.01, -11.36, 19.41], [-2.0, -7.07, 19.44], [-2.02, -8.48, 21.41], [-4.03, -9.88, 21.36], [-4.08, -11.67, 22.92], [-2.14, -7.21, 23.43], [-4.01, -6.1, 7.92], [-2.01, -1.59, 7.24], [-2.0, -2.82, 9.36], [-4.01, -4.24, 9.47], [-4.01, -5.68, 11.47], [-2.0, -1.44, 11.44], [-2.0, -2.83, 13.46], [-4.01, -4.25, 13.46], [-4.01, -5.67, 15.46], [-2.0, -1.42, 15.46], [-2.0, -2.83, 17.47], [-4.01, -4.25, 17.47], [-4.0, -5.66, 19.48], [-2.0, -1.42, 19.47], [-2.0, -2.8, 21.49], [-3.98, -4.24, 21.5], [-4.05, -5.64, 23.52], [-1.98, -1.49, 23.61], [-4.01, -0.43, 7.92], [-6.01, -12.92, 7.24], [-6.01, -14.15, 9.36], [-8.02, -15.58, 9.47], [-4.01, -0.01, 11.47], [-6.01, -12.78, 11.44], [-6.01, -14.17, 13.46], [-8.01, -15.58, 13.46], [-8.01, -17.0, 15.46], [-6.01, -12.75, 15.46], [-6.01, -14.17, 17.47], [-8.01, -15.58, 17.47], [-4.0, -0.01, 19.48], [-6.03, -12.74, 19.46], [-6.03, -14.12, 21.48], [-7.96, -15.6, 21.53], [-4.0, -0.01, 23.56], [-6.05, -12.86, 23.59], [-8.02, -0.43, 7.92], [-10.02, -12.92, 7.24], [-10.02, -14.15, 9.36], [-4.01, -15.58, 9.47], [-8.01, -0.01, 11.47], [-10.02, -12.78, 11.44], [-10.02, -14.17, 13.46], [-4.01, -15.58, 13.46], [-4.01, -17.0, 15.46], [-10.02, -12.75, 15.46], [-10.02, -14.17, 17.47], [-4.01, -15.58, 17.47], [-8.02, -0.02, 19.41], [-10.01, -12.75, 19.45], [-9.96, -14.21, 21.4], [-4.02, -15.53, 21.38], [-8.0, -0.34, 22.94], [-10.06, -12.85, 23.37], [-8.4, -6.53, 48.76], [-1.67, -4.1, 48.13], [-7.0, -4.1, 45.79], [-8.3, -6.52, 43.54], [-1.58, -4.1, 42.56], [-8.34, -6.53, 40.58], [-1.63, -4.1, 39.6], [-6.97, -4.1, 37.37], [-8.3, -6.52, 35.13], [-1.58, -4.1, 34.16], [-8.34, -6.53, 32.17], [-1.63, -4.1, 31.2], [-6.86, -4.12, 28.97], [-8.31, -6.07, 26.52], [-1.54, -3.44, 25.53], [-4.39, -8.96, 48.76], [-5.68, -6.53, 48.13], [-2.99, -6.52, 45.79], [-4.29, -8.95, 43.54], [-5.59, -6.53, 42.56], [-4.34, -8.95, 40.58], [-5.64, -6.53, 39.6], [-2.96, -6.52, 37.37], [-4.29, -8.95, 35.13], [-5.59, -6.53, 34.16], [-4.34, -8.95, 32.17], [-5.64, -6.53, 31.2], [-2.94, -6.54, 28.86], [-4.21, -9.14, 26.88], [-5.65, -6.94, 25.91], [-4.39, -13.82, 48.76], [-5.68, -11.39, 48.13], [-2.99, -11.38, 45.79], [-4.29, -13.81, 43.54], [-5.59, -11.38, 42.56], [-4.34, -13.81, 40.58], [-5.64, -11.38, 39.6], [-2.96, -11.38, 37.37], [-4.29, -13.81, 35.13], [-5.59, -11.38, 34.16], [-4.34, -13.81, 32.17], [-5.64, -11.38, 31.2], [-2.88, -11.41, 28.97], [-4.22, -13.9, 27.04], [-5.49, -11.57, 25.93], [-8.4, -11.39, 48.76], [-9.69, -8.96, 48.13], [-7.0, -8.95, 45.79], [-8.3, -11.38, 43.54], [-9.6, -8.95, 42.56], [-8.34, -11.38, 40.58], [-9.65, -8.95, 39.6], [-6.97, -8.95, 37.37], [-8.3, -11.38, 35.13], [-9.6, -8.95, 34.16], [-8.34, -11.38, 32.17], [-9.65, -8.95, 31.2], [-6.99, -8.9, 28.88], [-8.31, -11.11, 26.38], [-9.72, -8.54, 25.64], [-8.4, -1.67, 48.76], [-5.68, -16.25, 48.13], [-11.0, -16.24, 45.79], [-8.3, -1.67, 43.54], [-5.59, -16.24, 42.56], [-8.34, -1.67, 40.58], [-5.64, -16.24, 39.6], [-10.98, -16.24, 37.37], [-8.3, -1.67, 35.13], [-5.59, -16.24, 34.16], [-8.34, -1.67, 32.17], [-5.64, -16.24, 31.2], [-10.84, -16.22, 29.03], [-8.2, -1.6, 27.18], [-5.43, -16.3, 26.04], [-8.4, -16.24, 48.76], [-9.69, -13.82, 48.13], [-7.0, -13.81, 45.79], [-8.3, -16.24, 43.54], [-9.6, -13.81, 42.56], [-8.34, -16.24, 40.58], [-9.65, -13.81, 39.6], [-6.97, -13.81, 37.37], [-8.3, -16.24, 35.13], [-9.6, -13.81, 34.16], [-8.34, -16.24, 32.17], [-9.65, -13.81, 31.2], [-7.01, -13.78, 28.88], [-8.28, -16.25, 26.29], [-9.72, -13.71, 25.78], [-4.39, -4.1, 48.76], [-5.68, -1.67, 48.13], [-2.99, -1.67, 45.79], [-4.29, -4.1, 43.54], [-5.59, -1.67, 42.56], [-4.34, -4.1, 40.58], [-5.64, -1.67, 39.6], [-2.96, -1.67, 37.37], [-4.29, -4.1, 35.13], [-5.59, -1.67, 34.16], [-4.34, -4.1, 32.17], [-5.64, -1.67, 31.2], [-3.01, -1.7, 28.91], [-4.19, -4.34, 26.19], [-5.72, -1.91, 25.86]], "relaxed_positions_A": [[-8.02, -11.76, 7.92], [-6.01, -7.25, 7.24], [-6.01, -8.49, 9.36], [-8.02, -9.91, 9.47], [-8.01, -11.35, 11.47], [-6.01, -7.11, 11.44], [-6.01, -8.5, 13.46], [-8.01, -9.92, 13.46], [-8.01, -11.33, 15.46], [-6.01, -7.08, 15.46], [-6.01, -8.5, 17.47], [-8.01, -9.92, 17.47], [-8.02, -11.3, 19.51], [-6.02, -7.06, 19.45], [-6.04, -8.49, 21.44], [-8.04, -9.9, 21.55], [-8.06, -11.42, 23.52], [-5.99, -7.13, 23.41], [-8.02, -6.1, 7.92], [-6.01, -1.59, 7.24], [-6.01, -2.82, 9.36], [-8.02, -4.24, 9.47], [-8.01, -5.68, 11.47], [-6.01, -1.44, 11.44], [-6.01, -2.83, 13.46], [-8.01, -4.25, 13.46], [-8.01, -5.67, 15.46], [-6.01, -1.42, 15.46], [-6.01, -2.83, 17.47], [-8.01, -4.25, 17.47], [-8.03, -5.64, 19.52], [-6.01, -1.43, 19.47], [-6.02, -2.91, 21.44], [-8.05, -4.28, 21.61], [-8.08, -5.95, 23.56], [-5.97, -1.45, 23.37], [-4.01, -11.76, 7.92], [-2.01, -7.25, 7.24], [-2.0, -8.49, 9.36], [-4.01, -9.91, 9.47], [-4.01, -11.35, 11.47], [-2.0, -7.11, 11.44], [-2.0, -8.5, 13.46], [-4.01, -9.92, 13.46], [-4.01, -11.33, 15.46], [-2.0, -7.08, 15.46], [-10.02, -8.5, 17.47], [-4.01, -9.92, 17.47], [-4.01, -11.36, 19.42], [-2.0, -7.07, 19.43], [-2.02, -8.47, 21.43], [-4.03, -9.88, 21.37], [-4.07, -11.65, 22.97], [-2.14, -7.2, 23.45], [-4.01, -6.1, 7.92], [-2.01, -1.59, 7.24], [-2.0, -2.82, 9.36], [-4.01, -4.24, 9.47], [-4.01, -5.68, 11.47], [-2.0, -1.44, 11.44], [-2.0, -2.83, 13.46], [-4.01, -4.25, 13.46], [-4.01, -5.67, 15.46], [-2.0, -1.42, 15.46], [-2.0, -2.83, 17.47], [-4.01, -4.25, 17.47], [-4.0, -5.66, 19.49], [-2.0, -1.42, 19.46], [-1.99, -2.8, 21.48], [-3.98, -4.24, 21.51], [-4.06, -5.64, 23.54], [-2.0, -1.51, 23.6], [-4.01, -0.43, 7.92], [-6.01, -12.92, 7.24], [-6.01, -14.15, 9.36], [-8.02, -15.58, 9.47], [-4.01, -0.01, 11.47], [-6.01, -12.78, 11.44], [-6.01, -14.17, 13.46], [-8.01, -15.58, 13.46], [-8.01, -17.0, 15.46], [-6.01, -12.75, 15.46], [-6.01, -14.17, 17.47], [-8.01, -15.58, 17.47], [-4.0, 0.0, 19.49], [-6.03, -12.74, 19.45], [-6.02, -14.11, 21.48], [-7.96, -15.59, 21.54], [-4.0, -0.02, 23.57], [-6.06, -12.85, 23.59], [-8.02, -0.43, 7.92], [-10.02, -12.92, 7.24], [-10.02, -14.15, 9.36], [-4.01, -15.58, 9.47], [-8.01, -0.01, 11.47], [-10.02, -12.78, 11.44], [-10.02, -14.17, 13.46], [-4.01, -15.58, 13.46], [-4.01, -17.0, 15.46], [-10.02, -12.75, 15.46], [-10.02, -14.17, 17.47], [-4.01, -15.58, 17.47], [-8.02, -0.02, 19.43], [-10.01, -12.76, 19.45], [-9.97, -14.2, 21.42], [-4.02, -15.54, 21.41], [-8.02, -0.35, 22.98], [-10.05, -12.82, 23.4], [-8.4, -6.53, 48.75], [-1.67, -4.11, 48.12], [-6.99, -4.1, 45.78], [-8.3, -6.53, 43.53], [-1.58, -4.1, 42.55], [-8.34, -6.53, 40.57], [-1.63, -4.1, 39.59], [-6.97, -4.1, 37.36], [-8.3, -6.53, 35.12], [-1.58, -4.1, 34.14], [-8.34, -6.53, 32.16], [-1.63, -4.1, 31.18], [-6.87, -4.12, 28.99], [-8.33, -6.09, 26.54], [-1.54, -3.45, 25.55], [-4.39, -8.96, 48.75], [-5.68, -6.54, 48.12], [-2.99, -6.53, 45.78], [-4.29, -8.96, 43.53], [-5.59, -6.53, 42.55], [-4.33, -8.96, 40.57], [-5.64, -6.53, 39.59], [-2.96, -6.53, 37.36], [-4.29, -8.96, 35.12], [-5.59, -6.53, 34.14], [-4.33, -8.96, 32.16], [-5.64, -6.53, 31.18], [-2.94, -6.55, 28.9], [-4.21, -9.15, 26.85], [-5.68, -6.94, 25.93], [-4.39, -13.82, 48.75], [-5.68, -11.39, 48.12], [-2.99, -11.39, 45.78], [-4.29, -13.82, 43.53], [-5.59, -11.39, 42.55], [-4.33, -13.82, 40.57], [-5.64, -11.39, 39.59], [-2.96, -11.39, 37.36], [-4.29, -13.82, 35.12], [-5.59, -11.39, 34.14], [-4.33, -13.82, 32.16], [-5.64, -11.39, 31.18], [-2.88, -11.41, 29.0], [-4.21, -13.89, 27.03], [-5.49, -11.58, 25.95], [-8.4, -11.39, 48.75], [-9.69, -8.96, 48.12], [-6.99, -8.96, 45.78], [-8.3, -11.39, 43.53], [-9.6, -8.96, 42.55], [-8.34, -11.39, 40.57], [-9.64, -8.96, 39.59], [-6.97, -8.96, 37.36], [-8.3, -11.39, 35.12], [-9.6, -8.96, 34.14], [-8.34, -11.39, 32.16], [-9.64, -8.96, 31.18], [-6.97, -8.93, 28.93], [-8.3, -11.1, 26.38], [-9.71, -8.55, 25.65], [-8.4, -1.68, 48.75], [-5.68, -16.25, 48.12], [-11.0, -16.24, 45.78], [-8.3, -1.67, 43.53], [-5.59, -16.24, 42.55], [-8.34, -1.67, 40.57], [-5.64, -16.24, 39.59], [-10.97, -16.24, 37.36], [-8.3, -1.67, 35.12], [-5.59, -16.24, 34.14], [-8.34, -1.67, 32.16], [-5.64, -16.24, 31.18], [-10.85, -16.22, 29.06], [-8.19, -1.6, 27.15], [-5.42, -16.27, 26.07], [-8.4, -16.25, 48.75], [-9.69, -13.82, 48.12], [-6.99, -13.81, 45.78], [-8.3, -16.24, 43.53], [-9.6, -13.82, 42.55], [-8.34, -16.24, 40.57], [-9.64, -13.82, 39.59], [-6.97, -13.81, 37.36], [-8.3, -16.24, 35.12], [-9.6, -13.82, 34.14], [-8.34, -16.24, 32.16], [-9.64, -13.82, 31.18], [-6.99, -13.79, 28.93], [-8.27, -16.25, 26.29], [-9.7, -13.72, 25.79], [-4.39, -4.1, 48.75], [-5.68, -1.68, 48.12], [-2.99, -1.67, 45.78], [-4.29, -4.1, 43.53], [-5.59, -1.67, 42.55], [-4.33, -4.1, 40.57], [-5.64, -1.67, 39.59], [-2.96, -1.67, 37.36], [-4.29, -4.1, 35.12], [-5.59, -1.67, 34.14], [-4.33, -4.1, 32.16], [-5.64, -1.67, 31.18], [-2.99, -1.7, 28.95], [-4.19, -4.36, 26.19], [-5.71, -1.92, 25.86]], "largest_force_eV_per_A": 0.055}, "notes_on_the_results": {"warnings": ["The comparison with measurements had no search of the whole zone, and took every spin–orbit shift from r²SCAN, so it doesn't test how the edges of BaMg₂Bi₂ are found here."]}, "run_times": ["structure search with the learned potential PET-MAD and D3 (213 atoms): 358 s on 16 vCPUs (AMD EPYC).", "r²SCAN+rVV10 potentials and edges of a bulk crystal in our DFT code, 2 runs (2 to 5 atoms): 4 s each on 16 vCPUs (AMD EPYC).", "HSE06 band edges of a bulk crystal in our DFT code, 2 runs (2 to 5 atoms): 6 to 9 s each on 16 vCPUs (AMD EPYC).", "r²SCAN+rVV10 relaxation of a slab in our DFT code, 3 runs (105 to 213 atoms): 117 to 1,232 s each on 16 vCPUs (AMD EPYC, Intel Xeon).", "r²SCAN+rVV10 single point of a slab in our DFT code, 3 runs (105 to 213 atoms): 100 to 890 s each on 16 vCPUs (AMD EPYC, Intel Xeon).", "HSE06 band edges of AlAs, at listed points and over the zone, in our DFT code (2 atoms): 8 s on 16 vCPUs (AMD EPYC).", "HSE06 band edges of BaMg₂Bi₂, at listed points and over the zone, in our DFT code (5 atoms): 14 s on 16 vCPUs (Intel Xeon).", "HSE06 band edges of BaMg₂Bi₂ over the zone, without and with spin–orbit coupling, each started from r²SCAN, in our DFT code (5 atoms): 392 s on 16 vCPUs (Intel Xeon)."]}